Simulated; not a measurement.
{"property": "local vibrational modes of a defect", "host": "zinc-blende AlAs", "formula": "AlAs", "defect": "a vacancy of As paired with an interstitial H", "symbol": "v_As–H_i", "charge": "-2", "space_group_of_the_host": "F-43m", "series": ["Local modes of an interstitial H paired with another defect, in zinc-blende AlAs", "Local modes of v_As–H_i in zinc-blende AlAs, by charge", "Local modes of v_As–H_i(-2) across hosts"], "method": "Every value is calculated by DFT, and not measured, in the plane-wave PAW program VASP 6.6.1, and is in the meta-GGA r²SCAN unless it's under another method's name. The cell has 64 sites, on the lattice of r²SCAN in our DFT code, with a shifted 2×2×2 k-mesh, a cutoff of 500 eV and the PAW files Al, As_GW and H_GW. Its charge has a uniform background, and its forces no correction for that. Each run began with a rough one in PBEsol, from neutral atoms, whose mismatch in charge can set off a BRMIX warning there. The form and spin that it starts from were the lowest at this charge in HSE06, in a search of many sites, shapes and spins in our DFT code, on an earlier build, in which this charge is stable for some Fermi levels. That leaves out states whose carrier spreads into the host's bands. Such a search misses a lower form in about 4% of cases. r²SCAN relaxed that start, and moved the light atom (H#1) by ±0.02 Å along three axes. The other force constants began as the perfect supercell's in r²SCAN, with guessed springs for new bonds. Those that a local mode needs were then calculated, by further moves along it, until at least 95% of it lay along calculated moves. That analysis is by our own code. To compare methods, r²SCAN, the screened hybrid HSE06 and the GGAs PBEsol and RPBE were each set to relax the defect in a cell of 64 sites with one k-point, and to move it there along the highest of those modes, up to three (only the highest of a degenerate set), allowing for a small change in their shape. All keep that one lattice. Each method's own would change its values. A stretch's anharmonic levels solve Schrödinger's equation on r²SCAN's curve along that mode alone. That leaves out its coupling to bends, rotation and the neighbours' own motion, which matters most for H between two atoms or in a strong hydrogen bond. There is no dispersion term, spin–orbit coupling, temperature or zero-point expansion of the lattice.", "lab_check": "For modes of H, r²SCAN passed a check against 43 measured lines, mostly stretches, in Si, Ge, III–V and II–VI compounds and oxides. Taking the anharmonic fundamental where one is given, it was 3.3% off on average and 12% at worst, and its changes between defects in one host were 15% off, with the right sign in all 61 that were over 3%. Ten of those stretches have only a harmonic value, which was 5% too high on average. With the same anharmonic shifts, HSE06 was about 4% off (mostly too high), PBEsol 6% (mostly too low) and RPBE 3%. Over both H and heavier atoms, 45 isotope shifts were 4.6% off. Most of the measured lines were read in abstracts, reviews and tables, and no mode in a gap of the host's bands was among them.", "known_error": "No larger cell was tried in this host. In silicon, a cell of this size with this k-mesh mostly gave wavenumbers up to 3% lower than one of 216 sites, and another structure for H beside Pt or Ag. Harder PAW files at 950 eV changed 115 defects' modes by 0.5% on average and 7% at most. Moving every atom changed three defects' by at most 0.2%. A mode near a band's edge can count as local in one cell and not in another, and one can be missed if it's weakly localised, above all in a gap, or if it lies mostly on a displaced neighbour. Under 1,000 cm⁻¹ HSE06's values, which come from its forces, are now and then rough. ", "definitions": "A local mode here lies outside the perfect crystal's phonon bands (over 1% above their top, or in a gap and 2.5% clear of them), and has at least 30% of its kinetic energy on the light atoms and their neighbours. The defect's other atoms may have modes of their own, which are given apart, and only where they were calculated and lie over 2% above the bands. The point group is that of the atoms within about 3 Å of the defect, to 0.05 Å. Modes that it makes degenerate are given as one, at their mean, since the cell's shape and its k-points can split them, and can lower the point group too. Wavenumbers are harmonic unless they're called anharmonic, and are for each element's commonest isotope. Whether a mode shows in infrared absorption or Raman scattering isn't calculated. A light atom's force constants and own wavenumbers are with every other atom held, along its three principal axes, and aren't lines of a spectrum. Its quartiles are those of the wavenumbers among which its kinetic energy along that axis is shared once all atoms move. Inside the host's bands these are rough, since they rest mostly on the perfect crystal's force constants, and are no sharp lines. A small v is a vacancy.", "notes": ["PBEsol has no value for a mode that may mix strongly with others in that method, or that it found unstable.", "RPBE has no value for a mode that may mix strongly with others in that method, or that it found unstable."], "structure_in_r²SCAN": {"shape": "One Al lies between the sites, with 1 H at 1.83 Å, 2 Al at 2.65 Å and 3 As at 2.70 to 3.00 Å. One H lies between the sites, with 2 Al at 1.62 to 1.83 Å. A 4-fold site of Al is empty, 1.30 Å from the Al and 2.58 Å from the H. A 4-fold site of As is empty, 1.25 Å from the Al and 1.19 Å from the H. The two empty sites are 2.46 Å apart. Those two atoms are 1.83 Å apart.", "point_group": "Cs", "atoms_Å": {"H#1": "0.000 0.000 0.000", "Al#2": "-1.073 -1.073 -0.579", "Al#3": "1.218 1.217 0.630", "Al#4": "-3.875 -3.875 -0.382", "As#5": "-2.416 -2.416 1.014"}, "largest_force_left_eV/Å": 0.006}, "electrons_in_r²SCAN": {"net_spin_μB": 0, "least_gap_within_one_spin_at_the_k_point_eV": 0.74, "energies_of_other_net_spins_above_it_unrelaxed_with_64_sites_and_one_k_point_eV": {"2 μB": 1.1}}, "top_of_the_host's_phonon_bands_in_r²SCAN": "404 cm⁻¹, from the force constants of a perfect cell of 216 sites. Those lack the long-range field of the longest longitudinal optical waves, which may lie higher, or in a gap. Without that field a gap among the optical bands can also close, and a mode in it then isn't listed.", "local_modes": [{"r²SCAN_wavenumber_cm⁻¹": 1859, "degeneracy": 1, "lies": "361% above the host's phonon bands", "motion": "It mainly stretches Al#2–H#1.", "shares_of_its_kinetic_energy": {"H#1": 0.98}, "moves_for_a_longest_of_1": {"H#1": "0.64 0.64 0.42"}, "changes_of_bonds_with_those_moves": {"H#1–Al#2": 1.02, "H#1–Al#3": -1.0}, "direction_of_H#1's_move": "10° from a ⟨111⟩ direction", "isotopes_in_r²SCAN": [{"change": "D in place of H at H#1", "wavenumber_cm⁻¹": 1327, "shift_cm⁻¹": -531.9, "ratio_of_H's_to_D's": 1.401}], "anharmonic_in_r²SCAN": {"fundamental_cm⁻¹": "not given, as the stretch pulls on the neighbours too hard for one coordinate to describe it, which makes its harmonic value rough too", "change_in_Al#2–H#1_in_Å_and_energy_in_eV": ["-0.346 1.129", "-0.173 0.224", "0.000 0.000", "0.173 0.169", "0.346 0.679", "0.519 1.699"]}, "by_method_with_64_sites_and_one_k_point_cm⁻¹": {"r²SCAN": 1877, "HSE06": 1853, "PBEsol": 1804, "RPBE": 1847}, "methods'_range_as_%_of_their_mean": 4.0}, {"r²SCAN_wavenumber_cm⁻¹": 457, "degeneracy": 1, "lies": "13% above the host's phonon bands", "motion": "H#1 moves across its bonds to Al#2 and Al#3: a bend, or wag.", "shares_of_its_kinetic_energy": {"H#1": 0.89}, "moves_for_a_longest_of_1": {"H#1": "-0.71 0.71 0.01"}, "direction_of_H#1's_move": "0° from a ⟨110⟩ direction", "isotopes_in_r²SCAN": [{"change": "D in place of H at H#1", "no_value": "It then mixes with other modes, or no longer counts as local."}], "by_method_with_64_sites_and_one_k_point_cm⁻¹": {"r²SCAN": 444, "HSE06": 507, "PBEsol": 473, "RPBE": 487}, "methods'_range_as_%_of_their_mean": 13.1}, {"r²SCAN_wavenumber_cm⁻¹": 450, "degeneracy": 1, "lies": "11% above the host's phonon bands", "motion": "H#1 moves across its bonds to Al#2 and Al#3: a bend, or wag.", "shares_of_its_kinetic_energy": {"H#1": 0.69, "Al#2": 0.13, "Al#3": 0.04, "Al#4": 0.03}, "moves_for_a_longest_of_1": {"H#1": "0.27 0.28 -0.92", "Al#2": "-0.05 -0.05 0.04"}, "direction_of_H#1's_move": "23° from a ⟨100⟩ direction", "isotopes_in_r²SCAN": [{"change": "D in place of H at H#1", "no_value": "It then mixes with other modes, or no longer counts as local."}], "note": "In a cell of 64 sites with one k-point it changed its shape, or by over 6%, so its value is less sure, and the methods aren't compared on it."}, {"r²SCAN_wavenumber_cm⁻¹": 285, "degeneracy": 1, "lies": "in the gap between the host's phonon bands, from 217 to 329 cm⁻¹", "motion": "It's mostly a motion of other atoms, with under a tenth of its kinetic energy on H#1.", "shares_of_its_kinetic_energy": {"Al#2": 0.49, "H#1": 0.1, "Al#3": 0.07, "As#5": 0.07, "Al#4": 0.07}, "moves_for_a_longest_of_1": {"H#1": "-0.47 -0.46 0.76", "Al#2": "-0.28 -0.29 -0.16", "Al#3": "0.11 0.10 0.07", "Al#4": "0.08 0.08 0.11", "As#5": "0.06 0.06 -0.05"}, "changes_of_bonds_with_those_moves": {"H#1–Al#3": 0.52}, "isotopes_in_r²SCAN": [{"change": "D in place of H at H#1", "no_value": "It then mixes with other modes, or no longer counts as local."}]}], "light_atoms_in_r²SCAN": [{"atom": "H#1", "neighbours_Å": {"Al#2": 1.624, "Al#3": 1.833}, "angle_between_them_°": 179, "principal_axes": [{"axis": "-0.64 -0.64 -0.42", "force_constant_eV/Å²": 12.6, "own_wavenumber_cm⁻¹": 1842, "quartiles_cm⁻¹": [1860, 1860, 1860]}, {"axis": "-0.71 0.71 0.00", "force_constant_eV/Å²": 0.72, "own_wavenumber_cm⁻¹": 442, "quartiles_cm⁻¹": [460, 460, 460]}, {"axis": "-0.30 -0.30 0.91", "force_constant_eV/Å²": 0.62, "own_wavenumber_cm⁻¹": 410, "quartiles_cm⁻¹": [360, 450, 450]}], "harmonic_zero_point_energy_saved_by_D_meV": 48}], "bonds_by_method_with_64_sites_and_one_k_point_Å": {"H#1–Al#2": {"r²SCAN": 1.629, "HSE06": 1.629, "PBEsol": 1.647, "RPBE": 1.634}}, "host_crystal": {"primitive_cell_Å": ["2.8394 -2.8394 0.0000", "-2.8394 0.0000 -2.8393", "2.8394 2.8394 0.0000"], "supercell_matrices": {"64 sites": [[-2, -4, -2], [-2, 0, 2], [-2, 0, -2]]}}, "run_times": ["r²SCAN relaxation, force constants and local modes, in VASP, in the small cell, on a 2×2×2 k-mesh (64 atoms): 3,221 s on 32 vCPUs (Intel Xeon).", "r²SCAN relaxation and displacements, in VASP, in the small cell (64 atoms): 674 s on 16 vCPUs (AMD EPYC).", "HSE06 relaxation and displacements, in VASP, in the small cell (64 atoms): 464 s on 32 vCPUs (AMD EPYC).", "PBEsol relaxation and displacements, in VASP, in the small cell (64 atoms): 177 s on 16 vCPUs (AMD EPYC).", "RPBE relaxation and displacements, in VASP, in the small cell (64 atoms): 165 s on 16 vCPUs (Intel Xeon).", "r²SCAN single point at another spin, in VASP, in the small cell (64 atoms): 107 s on 16 vCPUs (AMD EPYC)."]}